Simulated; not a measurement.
{"reaction": "WCl5 + N2H4 → W(NH2NH)Cl4 + HCl", "what": "Protolysis in the gas: the NH2NH of N2H4 takes the place of Cl on W, and that leaves with its H.", "about": "One reaction of two uncharged molecules in the gas. The first is a precursor for atomic layer or chemical vapour deposition, a fragment of one or the product of its earlier exchanges, and the other a co-reactant, etchant, by-product or radical that it may meet. Such reactions run where doses overlap, and are only analogues of those on a surface. The reaction was listed by rule, so the same pair may react faster in another way, and its molecules may never have been made. Each is taken as a monomer, though some, such as BH3 and many of Al's, dimerise. Formulas show which atoms are joined, and no multiple bonds.", "method": {"program": "PySCF 2.15.1, in Gaussian basis sets with density fitting. Elements beyond Kr have scalar-relativistic core potentials, and lighter ones no relativity.", "search": "The learned potential OrbMol-v2 searched each molecule's shapes, conformers and spins. It sought the path from random guesses with the bonds half made, and by drawing the free molecules together, and followed each saddle down on both sides. Isomers of one complex are taken to interconvert freely.", "structures": "The lowest few forms of each molecule and the lowest path's saddles were relaxed in ωB97X-D3(BJ), in def2-TZVP with def2-SVP on C and H. So were that path's intermediates, and the reactants' complex and the deepest one where the potential binds them by over 34 kJ/mol, in one whole spin. That functional also gave the harmonic vibrations (by finite differences), the dipoles, the Mayer bond orders and the Hirshfeld charges, whose free atoms are spherical, spin-restricted Hartree–Fock ones.", "energies": "Single points on those structures in def2-TZVPD, with no counterpoise correction. ωB97M-V is the main method, and each molecule has the spin that is lowest in it. Open shells are unrestricted, and so is a singlet saddle, pair's complex or molecule with a partly filled d shell, where ωB97X-D3(BJ) finds that lower. Those states were tested for stability only in that functional, from which the others start. The d⁰ molecules of Cr, Ru and Os were tested too, unless a doubt says otherwise, but are taken as open shells only where all four functionals prefer that by 8 kJ/mol or more, since exact exchange favours it. Other singlet molecules are restricted and untested. r²SCAN has no exact exchange, and usually puts barriers too low. Spin–orbit coupling is left out, but for the levels of free O, OH and halogen atoms, which are from separate first-order PBE0 runs in our DFT code.", "CCSD(T)": "On restricted Hartree–Fock orbitals with a frozen core, in def2-TZVPP, plus MP2's change on going to def2-QZVPP. It isn't extrapolated to a complete basis. Transition metals' outer s and p shells, and the d shells of Ga to Br and In to I, are correlated in these valence bases with no counterpoise correction, which overbinds their saddles and complexes (by up to 26 kJ/mol, or 39%, in a few tests in MP2).", "thermal_terms": "Ideal gases at 1 bar, of rigid rotors with unscaled harmonic vibrations, each in one conformer. The entropy of modes under about 100 cm⁻¹ is damped by Grimme's formula. All the methods share these terms.", "rates": "Transition-state theory from the free reactants over each saddle, with Eckart's tunnelling. That is in series with their meeting, as hard spheres 5 Å across, and with the products' parting, by detailed balance with such a meeting (or for a single product, with its falling apart at kT/h). They're forward rates, in the limit of high pressure, with any complex in a steady state. An error of 10 kJ/mol changes one eightfold at 300 °C. The shared entropies' error can be tenfold too, and isn't in the spread."}, "known_errors": ["Against measurements on small molecules, ωB97M-V missed three of our five marks. Its reaction enthalpies are off by 7 kJ/mol on average (8%) in 27 cases with no transition metal, which passed, and by 20 (24%) in 14 with one, which missed. Its 16 rates of abstraction are off threefold on average, which passed. Its 12 other rates are off twentyfold, and their changes between like cases by 106%, which missed. The worst are its only two of transition metals: Ti(NMe2)4 with NH3 is ten million times too slow, for no known reason, and Fe(CO)4 with H2, which changes spin, 20,000 times too fast. Its 20 activation energies are off by 7 kJ/mol (42%), which missed. In that order CCSD(T), which lacks that Ti case, is off by 6%, 16%, elevenfold, eightfold and 21%. Four more cases have no calculated rate. Nearly all the rates are of silanes and germanes, and none is of Mo, W, Ru, Rh or Ir, nor of an exchange between centres, a silylation, an addition to an oxo or a transfer of O.", "In 47 random cases with a rate, most of them small, a separate search from other random starts gave one over ten times higher in 1 (2%), by 300,000 times, and over ten times lower in 2.", "DFT refines only the potential's lowest saddle for a stage, unless that fails. "], "molecules": {"WCl5": {"spin": "doublet", "reacting_bonds": ["W–Cl 2.30 Å, order 1.10"], "charges_e": ["W +0.51"], "dipole_D": 0.77, "symmetry_number": 6}, "N2H4": {"spin": "singlet", "reacting_bonds": ["H–N 1.02 Å, order 0.99"], "dipole_D": 2.04, "symmetry_number": 2}, "W(NH2NH)Cl4": {"spin": "doublet", "reacting_bonds": ["W–N 1.98 Å, order 0.98; summed over that group's 2 donor atoms, 1.58"], "charges_e": ["W +0.51"], "dipole_D": 4.93, "symmetry_number": 1}, "HCl": {"spin": "singlet", "reacting_bonds": ["H–Cl 1.28 Å, order 0.99"], "dipole_D": 1.26, "symmetry_number": 1}}, "reaction_enthalpy_at_298_K_kJ_mol": {"ωB97M-V": -55.0, "PW6B95-D3(BJ)": -46.9, "PBE0-D3(BJ)": -48.2, "r²SCAN-D4": -48.0, "CCSD(T)": -58.9, "range": "12.0 kJ/mol, 23% of their mean size", "signs": "agree"}, "of_which_zero_point_kJ_mol": -9.1, "reaction_entropy_at_298_K_J_mol_K": -16.0, "ωB97M-V_reaction_free_energy_at_1_bar_kJ_mol": {"100 °C": -49.3, "200 °C": -48.3, "300 °C": -47.5, "400 °C": -46.8}, "paths": [{"whole_spin": "doublet", "tries": 272, "path": "The lowest found. A lower one may exist.", "stages": [{"saddle_between": "the reactants' complex and an intermediate that of the reacting bonds has only the old H–N and the new W–N, by descents in DFT", "imaginary_mode_cm-1": "67i", "enthalpy_over_the_free_reactants_at_298_K_kJ_mol": {"ωB97M-V": -38.5, "PW6B95-D3(BJ)": -37.6, "PBE0-D3(BJ)": -43.7, "r²SCAN-D4": -41.9, "CCSD(T)": -38.5, "range": "6.1 kJ/mol, 15% of their mean size", "signs": "agree"}, "of_which_zero_point_kJ_mol": 7.7, "entropy_at_298_K_J_mol_K": -193.5, "parting": ["W–Cl 3.40 Å, order 0.21", "H–N 1.05 Å, order 0.82"], "forming": ["W–N 2.14 Å, order 0.63; summed over that group's 2 donor atoms, 1.26", "H–Cl 2.03 Å, order 0.22"], "other_bonds_between_the_two": ["Cl–H 2.03 Å, order 0.22"], "charge_on_the_first_reactants_atoms_e": -0.43, "spin_on_them": 0.97, "structure_Å": "W 0.00 0.00 0.00; Cl -1.80 -1.20 -0.77; Cl -1.51 1.49 0.76; Cl 0.56 -1.86 1.14; Cl 1.21 1.08 2.98; Cl 0.68 0.17 -2.17; N 2.05 0.48 0.37; H 2.78 0.34 -0.32; H 2.27 0.40 1.40; N 1.32 1.67 0.24; H 1.24 2.07 1.21; H 1.60 2.26 -0.54"}, {"saddle_between": "an intermediate that of the reacting bonds has only the old H–N and the new W–N and the products' complex, by descents in DFT", "imaginary_mode_cm-1": "337i", "enthalpy_over_the_free_reactants_at_298_K_kJ_mol": {"ωB97M-V": -49.8, "PW6B95-D3(BJ)": -44.9, "PBE0-D3(BJ)": -59.9, "r²SCAN-D4": -59.4, "CCSD(T)": -52.7, "range": "15.0 kJ/mol, 28% of their mean size", "signs": "agree"}, "of_which_zero_point_kJ_mol": -2.3, "entropy_at_298_K_J_mol_K": -175.2, "parting": ["W–Cl 3.97 Å, order 0.06", "H–N 1.20 Å, order 0.51"], "forming": ["W–N 2.11 Å, order 0.71; summed over that group's 2 donor atoms, 1.34", "H–Cl 1.63 Å, order 0.50"], "other_bonds_between_the_two": ["Cl–H 2.27 Å, order 0.14"], "charge_on_the_first_reactants_atoms_e": -0.37, "spin_on_them": 0.96, "structure_Å": "W 0.00 0.00 0.00; Cl 1.98 1.61 3.04; Cl 0.54 -1.75 1.30; Cl -1.77 -1.23 -0.79; Cl 0.74 0.14 -2.17; Cl -1.48 1.36 1.01; N 1.97 0.57 0.50; H 2.19 0.76 1.66; H 2.74 0.38 -0.14; N 1.25 1.73 0.17; H 1.19 2.30 1.04; H 1.55 2.22 -0.66"}], "lowest_complexes_found": [{"what": "the reactants' complex", "enthalpy_over_the_free_reactants_at_298_K_kJ_mol": {"ωB97M-V": -128.3, "PW6B95-D3(BJ)": -122.9, "PBE0-D3(BJ)": -126.9, "r²SCAN-D4": -126.9, "range": "5.4 kJ/mol, 4% of their mean size", "signs": "agree"}, "entropy_at_298_K_J_mol_K": -159.5, "parting": ["W–Cl 2.31 Å, order 1.05", "H–N 1.02 Å, order 0.98"], "forming": ["W–N 2.29 Å, order 0.52; summed over that group's 2 donor atoms, 0.56", "H–Cl 2.54 Å, order 0.03"], "charge_on_the_first_reactants_atoms_e": -0.25, "spin_on_them": 1.0}, {"what": "the products' complex", "enthalpy_over_the_free_reactants_at_298_K_kJ_mol": {"ωB97M-V": -75.5, "PW6B95-D3(BJ)": -67.8, "PBE0-D3(BJ)": -73.8, "r²SCAN-D4": -72.9, "range": "7.7 kJ/mol, 11% of their mean size", "signs": "agree"}, "entropy_at_298_K_J_mol_K": -149.3, "parting": ["W–Cl 4.51 Å, order 0.00", "H–N 1.93 Å, order 0.04"], "forming": ["W–N 2.01 Å, order 0.88; summed over that group's 2 donor atoms, 1.50", "H–Cl 1.31 Å, order 0.92"], "charge_on_the_first_reactants_atoms_e": -0.28, "spin_on_them": 0.95}]}], "rates": {"°C": [100, 200, 300, 400], "log10_rate_constant_cm3_per_molecule_and_s": {"ωB97M-V": [-11.1, -12.0, -12.6, -13.0], "PW6B95-D3(BJ)": [-11.2, -12.1, -12.7, -13.0], "PBE0-D3(BJ)": [-10.4, -11.4, -12.1, -12.5], "r²SCAN-D4": [-10.6, -11.6, -12.3, -12.7], "CCSD(T)": [-11.1, -12.0, -12.6, -13.0], "range": [0.8, 0.7, 0.6, 0.5]}, "ωB97M-V_log10_chance_per_collision": [-1.7, -2.7, -3.3, -3.7], "ωB97M-V_limited_at_300_°C_by": "a saddle", "ωB97M-V_tunnelling_factor_at_the_highest_saddle": [1.0, 1.0, 1.0, 1.0]}, "doubts": ["An open 5d shell has strong spin–orbit coupling, which is left out, and can move these energies by tens of kJ/mol.", "Some of these results are doubtful; see the notes after them."], "notes_on_the_results": {"doubts": ["DFT didn't confirm the potential's lowest saddle for a stage of the doublet path, so the one given is from its next, which was up to 39 kJ/mol higher.", "Only one of the two searches found the lowest saddle, and it found no other near it. So this pair's saddles are easily missed, and a far lower one may exist.", "Its highest saddle lies below the free reactants in electronic energy, where transition-state theory overstates the rate. No barrier was sought on the way into the complex before it."]}, "run_times": ["search over shapes, conformers and spins, with the learned potential OrbMol-v2, 4 runs (2 to 10 atoms): 10 to 38 s each on 4 vCPUs (AMD EPYC).", "ωB97X-D3(BJ) relaxations and vibrations, and single points in four functionals, in PySCF (6 atoms): 1,793 s on 16 vCPUs (AMD EPYC).", "ωB97X-D3(BJ) relaxations and vibrations, and single points in four functionals, in PySCF, 2 runs (2 to 6 atoms): 8 to 35 s each on 4 vCPUs (AMD EPYC).", "ωB97X-D3(BJ) relaxations and vibrations, and single points in four functionals, in PySCF (10 atoms): 3,412 s on 8 vCPUs (AMD EPYC).", "search for a reaction's path, with the learned potential OrbMol-v2, 2 runs (12 atoms): 277 to 653 s each on 16 vCPUs (AMD EPYC).", "ωB97X-D3(BJ) saddle search and vibrations, and single points in four functionals, in PySCF, 2 runs (12 atoms): 4,264 to 9,925 s each on 16 vCPUs (AMD EPYC, Intel Xeon).", "ωB97X-D3(BJ) relaxation of a complex, its vibrations, and single points in four functionals, in PySCF, 2 runs (12 atoms): 1,886 to 2,237 s each on 16 vCPUs (AMD EPYC).", "CCSD(T) in a triple-zeta basis, and MP2 in that and a quadruple-zeta one, in PySCF, 3 runs (10 to 12 atoms): 6,195 to 15,916 s each on 32 vCPUs (AMD EPYC, Intel Xeon).", "CCSD(T) in a triple-zeta basis, and MP2 in that and a quadruple-zeta one, in PySCF (6 atoms): 5,439 s on 16 vCPUs (AMD EPYC).", "CCSD(T) in a triple-zeta basis, and MP2 in that and a quadruple-zeta one, in PySCF, 2 runs (2 to 6 atoms): 4 to 22 s each on 4 vCPUs (AMD EPYC)."]}